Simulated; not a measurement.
{"subject": "Diffusion of Ti along the Σ9 (221)[1-10] symmetric tilt boundary of Rh (fcc)", "series": ["Solutes and the host's own atoms diffusing along the Σ9 (221)[1-10] symmetric tilt boundary of Rh (fcc), in which the moving element changes", "Diffusion of Ti along grain boundaries of Rh (fcc), in which the boundary changes", "Diffusion of Ti along the Σ9 (221)[1-10] symmetric tilt boundary of metals, in which the host changes"], "method": "Plane-wave PAW r²SCAN, at a cutoff of 450 eV, with no spin–orbit coupling, zero-point energy, tunnelling or entropy. The periodic cell has 152 sites and one defect, 9.7 Å from its images. Its size is fixed, as are the atoms at its second boundary, 12.3 Å away. The perfect crystal's cell has 108 sites, and meshes that are about as dense. A learned potential proposed the defect's forms and the hops between them, some of several atoms at once, within about 4.5 Å of the boundary. An optimiser of ours then relaxed on r²SCAN's forces the forms that might be lowest, and the forms and saddles of the lowest routes, aiming at 0.03 eV/Å, on 4 k-points and with a Gaussian smearing of 0.25 eV. Those runs had no spin. It passed by those of the host's hops that the potential, corrected by the case's DFT results, put about 0.3 eV or more under their route's top. Hops in which atoms pass from site to site in a ring round the cell were left out. Each relaxed hop was traced from end to end, in steps that move no atom by more than about 1 Å, so a short one may have no points but its ends and its top. No frequencies were calculated. Each energy is a single point on 28 k-points, with a search for lower electronic states, extrapolated from a smearing of 0.15 eV. There the program solves a few k-points and interpolates to the rest, and the search's trials take a coarser mesh. The other methods are such single points on r²SCAN's deciding structures, on 28 k-points, scaled to their own volume of Rh: PBEsol (360 eV, lengths × 0.9943) and RPBE (360 eV, lengths × 1.0142). Lengths, charges and moments are r²SCAN's. A route is a chain of hops that carries Ti on without end, at least partly along the named direction, and its migration barrier is its highest point over that defect's lowest form. A guest and its vacancy or extra atom travel together, within about half the cell's width, so routes on which they part are left out. Each activation energy counts from the lowest state in its own cell, so where the boundary binds the mover it can have a higher one than the crystal and still carry more. An activation energy adds the cost of forming that defect from the lowest state of Ti in the same cell, with the host's atoms taken from or given to the perfect crystal.", "known_errors": "In random cases without a gap, a second search, twice as hard and on another potential, changed the easiest direction's value by 0.03 eV on average (2% of the mean value), and by over 0.1 eV in 4 of 32, and the other direction's by 0.02 eV on average (1% of the mean value), and by over 0.1 eV in 3 of 32. In tests, mostly of metals' grain boundaries, a new search in a cell of about twice the area changed the easiest direction's value by 0.15 eV on average (8% of the mean value), and by over 0.1 eV in 7 of 12, and the other direction's by 0.13 eV on average (6% of the mean value), and by over 0.1 eV in 3 of 11. One ordered boundary or interface at 0 K isn't a real one, which is more disordered and has many routes.", "lab_check": "This sort missed its lab check, of activation energies in metals. Differences between guests in one metal were off by 0.41 eV, or 148% of their measured size. Differences between metals' self-diffusion were off by 0.50 eV, or 54% of their measured size. Most guests' measurements are of the triple product, which includes segregation, and were compared with the route's top over the guest in the perfect crystal. The median of three of our higher-energy boundaries stood for a polycrystal. Each was taken in its easiest direction, though a real polycrystal needs the harder ones too.", "clean_boundary": {"method": "r²SCAN", "crystal": "fcc", "sigma": 9, "disorientation_deg": 38.94, "energy_J_m2": 1.179, "excess_volume_A": 0.27, "work_of_separation_J_m2": 3.84, "roomiest_hole_radius_A": 2.08, "roomiest_hole_radius_in_the_bulk_A": 1.9, "repeat_in_coincidence_cells": 1, "found_by": "A search of 1,850 trials on interatomic potentials, ranked by the learned PET-MAD, varied the grains' slide, the boundary's number of atoms and its repeat, at the crystal's composition. r²SCAN relaxed the lowest candidates, and this is the lowest of those that ended soundly, or the simplest that ties with it."}, "in_the_perfect_crystal": [{"defect": "Ti on a site", "searched": {"PET-MAD": {"starts": 5, "forms": 1}, "r²SCAN": {"forms": 1}}, "forms": [{"form": "A", "Ti": {"neighbours_A": {"Rh": [2.67, 2.67, 2.67, 2.67, 2.67, 2.67, 2.67, 2.68, 2.68, 2.68, 2.68, 2.68]}, "next_atom_beyond_those_A": 3.79, "Voronoi_volume_A3": 13.5, "from_the_nearest_Rh_site_A": 0.0, "Bader_charge_e": 1.55}, "over_the_lowest_form_eV": {"r²SCAN": 0.0}}], "lowest_form_over_the_lowest_state_of_Ti_here_eV": {"r²SCAN": 0.0, "PBEsol": 0.0, "RPBE": 0.0}}, {"defect": "Ti in place of Rh, with one Rh vacancy", "searched": {"PET-MAD": {"starts": 20, "forms": 6, "paths": 15}, "r²SCAN": {"forms": 5, "paths": 3, "further_tops_looked_at": 3}}, "forms": [{"form": "A", "Ti": {"neighbours_A": {"Rh": [2.65, 2.65, 2.65, 2.65, 2.68, 2.68, 2.68, 2.69, 2.7, 2.7, 2.7, 2.74]}, "next_atom_beyond_those_A": 3.75, "Voronoi_volume_A3": 13.6, "from_the_nearest_Rh_site_A": 0.05, "Bader_charge_e": 1.56}, "emptiest_Rh_site_before_it_was_emptied": {"neighbours_A": {"Rh": [2.69, 2.69, 2.69, 2.69, 2.69, 2.69, 2.69, 2.69, 2.69, 2.69, 2.69, 2.69]}, "next_atom_beyond_those_A": 3.8, "Voronoi_volume_A3": 13.7}, "nearest_atom_to_that_site_now_A": 2.64, "Ti_to_that_A": 5.32, "over_the_lowest_form_eV": {"r²SCAN": 0.0}}, {"form": "B", "Ti": {"neighbours_A": {"Rh": [2.67, 2.68, 2.68, 2.68, 2.68, 2.68, 2.68, 2.68, 2.68, 2.68, 2.68, 2.68]}, "next_atom_beyond_those_A": 3.79, "Voronoi_volume_A3": 13.6, "from_the_nearest_Rh_site_A": 0.0, "Bader_charge_e": 1.56}, "emptiest_Rh_site_before_it_was_emptied": {"neighbours_A": {"Rh": [2.69, 2.69, 2.69, 2.69, 2.69, 2.69, 2.69, 2.69, 2.69, 2.69, 2.69, 2.69]}, "next_atom_beyond_those_A": 3.8, "Voronoi_volume_A3": 13.7}, "nearest_atom_to_that_site_now_A": 2.63, "Ti_to_that_A": 7.11, "over_the_lowest_form_eV": {"r²SCAN": 0.05}}, {"form": "C", "Ti": {"neighbours_A": {"Rh": [2.61, 2.62, 2.62, 2.62, 2.67, 2.67, 2.72, 2.72, 2.72, 2.72, 2.76]}, "next_atom_beyond_those_A": 3.69, "Voronoi_volume_A3": 14.6, "from_the_nearest_Rh_site_A": 0.1, "Bader_charge_e": 1.55}, "emptiest_Rh_site_before_it_was_emptied": {"neighbours_A": {"Rh": [2.69, 2.69, 2.69, 2.69, 2.69, 2.69, 2.69, 2.69, 2.69, 2.69, 2.69, 2.69]}, "next_atom_beyond_those_A": 3.8, "Voronoi_volume_A3": 13.7}, "nearest_atom_to_that_site_now_A": 2.59, "Ti_to_that_A": 2.59, "over_the_lowest_form_eV": {"r²SCAN": 0.17}}], "lowest_form_over_the_lowest_state_of_Ti_here_eV": {"r²SCAN": 1.72, "PBEsol": 1.97, "RPBE": 1.62}, "main_hops": [{"hop": 1, "between_forms": ["C", "C"], "atoms_that_move_A": [["Ti", 2.49]], "Ti_at_the_top": {"neighbours_A": {"Rh": [2.4, 2.41, 2.41, 2.41]}, "next_atom_beyond_those_A": 2.93, "Voronoi_volume_A3": 16.9, "Bader_charge_e": 1.55}, "top_over_its_two_ends_eV": {"r²SCAN": [1.1, 1.1]}, "top_over_the_lowest_form_eV": {"r²SCAN": 1.27}}, {"hop": 2, "between_forms": ["C", "C"], "atoms_that_move_A": [["Rh", 2.62]], "Rh_at_the_top": {"neighbours_A": {"Ti": [2.34], "Rh": [2.47, 2.49, 2.57, 2.81, 2.82, 3.02, 3.02]}, "next_atom_beyond_those_A": 3.42, "Voronoi_volume_A3": 17.2, "Bader_charge_e": -0.13}, "top_over_its_two_ends_eV": {"r²SCAN": [1.83, 1.83]}, "top_over_the_lowest_form_eV": {"r²SCAN": 2.0}}], "lowest_route_in_any_direction": {"hops_in_a_repeat": 4, "repeat_A": 2.69, "highest_hop": 2, "migration_barrier_eV": {"r²SCAN": 2.0, "PBEsol": 2.11, "RPBE": 1.84}}}, {"defect": "Ti as an interstitial, or on a site beside an interstitial Rh atom", "not_calculated": "The learned potential put this defect's forms, and any routes that it found, over 1 eV above another's."}], "at_the_boundary": [{"defect": "Ti on a site", "searched": {"PET-MAD": {"starts": 23, "forms": 7}, "r²SCAN": {"forms": 3}}, "forms": [{"form": "A", "Ti": {"height_A": 3.53, "neighbours_A": {"Rh": [2.62, 2.66, 2.66, 2.66, 2.66, 2.67, 2.67, 2.68, 2.68, 2.75, 2.75, 2.75]}, "next_atom_beyond_those_A": 3.72, "Voronoi_volume_A3": 13.6, "from_the_nearest_Rh_site_A": 0.09, "Bader_charge_e": 1.56}, "over_the_lowest_form_eV": {"r²SCAN": 0.0}}], "lowest_form_over_the_lowest_state_of_Ti_here_eV": {"r²SCAN": 0.0, "PBEsol": 0.0, "RPBE": 0.0}}, {"defect": "Ti in place of Rh, with one Rh vacancy", "searched": {"PET-MAD": {"starts": 176, "forms": 145, "paths": 170}, "r²SCAN": {"forms": 15, "paths": 11, "further_tops_looked_at": 1}}, "forms": [{"form": "A", "Ti": {"height_A": 0.14, "neighbours_A": {"Rh": [2.74, 2.74, 2.74, 2.76, 2.76, 2.8, 2.8, 2.85, 2.86]}, "next_atom_beyond_those_A": 3.17, "Voronoi_volume_A3": 17.7, "from_the_nearest_Rh_site_A": 1.0, "Bader_charge_e": 1.58}, "emptiest_Rh_site_before_it_was_emptied": {"height_A": 0.55, "neighbours_A": {"Rh": [2.49, 2.6, 2.6, 2.62, 2.64, 2.64, 2.65, 2.65, 2.69, 2.69]}, "next_atom_beyond_those_A": 3.67, "Voronoi_volume_A3": 14.1}, "nearest_atom_to_that_site_now_A": 1.72, "Ti_to_that_A": 1.72, "over_the_lowest_form_eV": {"r²SCAN": 0.0}}, {"form": "B", "Ti": {"height_A": 0.97, "neighbours_A": {"Rh": [2.44, 2.54, 2.54, 2.69, 2.69, 2.73, 2.74, 2.77, 2.86, 2.86, 3.12]}, "next_atom_beyond_those_A": 3.61, "Voronoi_volume_A3": 15.0, "from_the_nearest_Rh_site_A": 0.15, "Bader_charge_e": 1.55}, "emptiest_Rh_site_before_it_was_emptied": {"height_A": 1.1, "neighbours_A": {"Rh": [2.49, 2.6, 2.6, 2.67, 2.67, 2.69, 2.69, 2.69, 2.76, 2.76]}, "next_atom_beyond_those_A": 3.26, "Voronoi_volume_A3": 14.9}, "nearest_atom_to_that_site_now_A": 2.36, "Ti_to_that_A": 5.38, "over_the_lowest_form_eV": {"r²SCAN": 0.09}}, {"form": "C", "Ti": {"height_A": 0.83, "neighbours_A": {"Rh": [2.5, 2.55, 2.55, 2.67, 2.71, 2.8, 2.81, 2.82, 2.86, 2.88, 2.99]}, "next_atom_beyond_those_A": 3.45, "Voronoi_volume_A3": 15.3, "from_the_nearest_Rh_site_A": 0.28, "Bader_charge_e": 1.56}, "emptiest_Rh_site_before_it_was_emptied": {"height_A": 1.1, "neighbours_A": {"Rh": [2.49, 2.6, 2.6, 2.67, 2.67, 2.69, 2.69, 2.69, 2.76, 2.76]}, "next_atom_beyond_those_A": 3.26, "Voronoi_volume_A3": 14.9}, "nearest_atom_to_that_site_now_A": 2.36, "Ti_to_that_A": 4.72, "over_the_lowest_form_eV": {"r²SCAN": 0.11}}, {"form": "D", "Ti": {"height_A": 0.98, "neighbours_A": {"Rh": [2.45, 2.48, 2.54, 2.64, 2.71, 2.75, 2.75, 2.86, 2.91, 3.13]}, "next_atom_beyond_those_A": 3.52, "Voronoi_volume_A3": 16.1, "from_the_nearest_Rh_site_A": 0.16, "Bader_charge_e": 1.54}, "emptiest_Rh_site_before_it_was_emptied": {"height_A": 1.1, "neighbours_A": {"Rh": [2.49, 2.6, 2.6, 2.67, 2.67, 2.69, 2.69, 2.69, 2.76, 2.76]}, "next_atom_beyond_those_A": 3.26, "Voronoi_volume_A3": 14.9}, "nearest_atom_to_that_site_now_A": 2.35, "Ti_to_that_A": 2.62, "over_the_lowest_form_eV": {"r²SCAN": 0.23}}, {"form": "E", "Ti": {"height_A": 1.0, "neighbours_A": {"Rh": [2.44, 2.5, 2.55, 2.66, 2.7, 2.71, 2.73, 2.78, 2.84, 2.86, 3.17]}, "next_atom_beyond_those_A": 3.55, "Voronoi_volume_A3": 14.8, "from_the_nearest_Rh_site_A": 0.13, "Bader_charge_e": 1.54}, "emptiest_Rh_site_before_it_was_emptied": {"height_A": 0.55, "neighbours_A": {"Rh": [2.49, 2.6, 2.6, 2.62, 2.64, 2.64, 2.65, 2.65, 2.69, 2.69]}, "next_atom_beyond_those_A": 3.67, "Voronoi_volume_A3": 14.1}, "nearest_atom_to_that_site_now_A": 1.74, "Ti_to_that_A": 3.63, "host_atoms_well_off_their_sites": 1, "over_the_lowest_form_eV": {"r²SCAN": 0.3}}, {"form": "F", "Ti": {"height_A": 0.5, "neighbours_A": {"Rh": [2.46, 2.56, 2.58, 2.6, 2.6, 2.61, 2.63, 2.63, 2.74, 2.77]}, "next_atom_beyond_those_A": 3.59, "Voronoi_volume_A3": 13.8, "from_the_nearest_Rh_site_A": 0.06, "Bader_charge_e": 1.5}, "emptiest_Rh_site_before_it_was_emptied": {"height_A": 0.55, "neighbours_A": {"Rh": [2.49, 2.6, 2.6, 2.62, 2.64, 2.64, 2.65, 2.65, 2.69, 2.69]}, "next_atom_beyond_those_A": 3.67, "Voronoi_volume_A3": 14.1}, "nearest_atom_to_that_site_now_A": 1.7, "Ti_to_that_A": 4.35, "host_atoms_well_off_their_sites": 1, "over_the_lowest_form_eV": {"r²SCAN": 0.47}}, {"form": "G", "Ti": {"height_A": 0.51, "neighbours_A": {"Rh": [2.42, 2.54, 2.59, 2.59, 2.61, 2.61, 2.63, 2.64, 2.71, 2.72]}, "next_atom_beyond_those_A": 3.62, "Voronoi_volume_A3": 13.6, "from_the_nearest_Rh_site_A": 0.05, "Bader_charge_e": 1.49}, "emptiest_Rh_site_before_it_was_emptied": {"height_A": 1.1, "neighbours_A": {"Rh": [2.49, 2.6, 2.6, 2.67, 2.67, 2.69, 2.69, 2.69, 2.76, 2.76]}, "next_atom_beyond_those_A": 3.26, "Voronoi_volume_A3": 14.9}, "nearest_atom_to_that_site_now_A": 2.34, "Ti_to_that_A": 3.64, "over_the_lowest_form_eV": {"r²SCAN": 0.48}}], "lowest_form_over_the_lowest_state_of_Ti_here_eV": {"r²SCAN": 1.4, "PBEsol": 1.36, "RPBE": 1.25}, "main_hops": [{"hop": 1, "between_forms": ["D", "D"], "atoms_that_move_A": [["Ti", 2.55]], "Ti_at_the_top": {"height_A": 0.9, "neighbours_A": {"Rh": [2.39, 2.51, 2.52, 2.53, 2.53]}, "next_atom_beyond_those_A": 3.04, "Voronoi_volume_A3": 17.4, "Bader_charge_e": 1.55}, "top_over_its_two_ends_eV": {"r²SCAN": [0.62, 0.62]}, "top_over_the_lowest_form_eV": {"r²SCAN": 0.85}}, {"hop": 2, "between_forms": ["E", "C"], "atoms_that_move_A": [["Rh", 2.38], ["Rh", 0.92]], "Rh_at_the_top": {"height_A": 0.34, "neighbours_A": {"Rh": [2.39, 2.49, 2.52, 2.63, 2.63, 2.65]}, "next_atom_beyond_those_A": 3.02, "Voronoi_volume_A3": 16.4, "Bader_charge_e": 0.01}, "top_over_its_two_ends_eV": {"r²SCAN": [0.58, 0.77]}, "top_over_the_lowest_form_eV": {"r²SCAN": 0.88}}, {"hop": 3, "between_forms": ["A", "F"], "atoms_that_move_A": [["Rh", 2.34], ["Ti", 1.67], ["Rh", 0.94]], "Ti_at_the_top": {"height_A": 0.17, "neighbours_A": {"Rh": [2.52, 2.55, 2.6, 2.61, 2.61, 2.86, 2.86, 3.09, 3.13, 3.14]}, "next_atom_beyond_those_A": 3.21, "Voronoi_volume_A3": 16.3, "Bader_charge_e": 1.56}, "top_over_its_two_ends_eV": {"r²SCAN": [1.0, 0.53]}, "top_over_the_lowest_form_eV": {"r²SCAN": 1.0}}, {"hop": 4, "between_forms": ["C", "one that isn't listed"], "atoms_that_move_A": [["Rh", 2.66]], "Rh_at_the_top": {"height_A": 1.09, "neighbours_A": {"Rh": [2.47, 2.49, 2.52, 2.56, 2.6, 2.81, 2.85]}, "next_atom_beyond_those_A": 3.42, "Voronoi_volume_A3": 17.3, "Bader_charge_e": 0.06}, "top_over_the_lowest_form_eV": {"r²SCAN": 1.15}}, {"hop": 5, "between_forms": ["one that isn't listed", "one that isn't listed"], "atoms_that_move_A": [["Rh", 2.36], ["Rh", 0.93]], "Rh_at_the_top": {"height_A": 0.38, "neighbours_A": {"Rh": [2.44, 2.5, 2.63, 2.64, 2.66], "Ti": [2.52]}, "next_atom_beyond_those_A": 2.99, "Voronoi_volume_A3": 16.4, "Bader_charge_e": -0.18}, "top_over_the_lowest_form_eV": {"r²SCAN": 1.19}}, {"hop": 6, "between_forms": ["F", "G"], "atoms_that_move_A": [["Rh", 2.39], ["Rh", 0.94]], "Rh_at_the_top": {"height_A": 0.38, "neighbours_A": {"Rh": [2.42, 2.49, 2.55, 2.63, 2.63, 2.64]}, "next_atom_beyond_those_A": 3.02, "Voronoi_volume_A3": 16.4, "Bader_charge_e": 0.0}, "top_over_its_two_ends_eV": {"r²SCAN": [0.74, 0.74]}, "top_over_the_lowest_form_eV": {"r²SCAN": 1.22}}], "lowest_route_along_[1-10]": {"hops_in_a_repeat": 7, "repeat_A": {"[1-10]": 2.69, "[11-4]": 0.0}, "highest_hop": 2, "migration_barrier_eV": {"r²SCAN": 0.88, "PBEsol": 1.01, "RPBE": 0.8}}, "lowest_route_along_[11-4]": {"hops_in_a_repeat": 24, "repeat_A": {"[1-10]": 2.69, "[11-4]": 8.06}, "highest_hop": 6, "migration_barrier_eV": {"r²SCAN": 1.22, "PBEsol": 1.36, "RPBE": 1.12}}}, {"defect": "Ti as an interstitial, or on a site beside an interstitial Rh atom", "searched": {"PET-MAD": {"starts": 143, "forms": 31, "paths": 593}, "r²SCAN": {"forms": 14, "paths": 9, "further_tops_looked_at": 13}}, "forms": [{"form": "A", "Ti": {"height_A": 0.43, "neighbours_A": {"Rh": [2.3, 2.33, 2.34, 2.4, 2.48, 2.49, 2.56, 2.57]}, "next_atom_beyond_those_A": 3.36, "Voronoi_volume_A3": 12.3, "from_the_nearest_Rh_site_A": 2.04, "Bader_charge_e": 1.43}, "over_the_lowest_form_eV": {"r²SCAN": 0.0}}, {"form": "B", "Ti": {"height_A": 1.27, "neighbours_A": {"Rh": [2.31, 2.49, 2.51, 2.56, 2.57, 2.65, 2.65, 2.67, 2.88, 2.99]}, "next_atom_beyond_those_A": 3.15, "Voronoi_volume_A3": 13.8, "from_the_nearest_Rh_site_A": 0.27, "Bader_charge_e": 1.51}, "Rh_atom_farthest_off_a_site": {"height_A": 0.34, "neighbours_A": {"Ti": [2.31], "Rh": [2.34, 2.4, 2.45, 2.52, 2.54, 2.55, 2.58]}, "next_atom_beyond_those_A": 3.3, "Voronoi_volume_A3": 12.7, "from_the_nearest_Rh_site_A": 1.93}, "Ti_to_that_A": 2.31, "host_atoms_well_off_their_sites": 1, "over_the_lowest_form_eV": {"r²SCAN": 0.33}}, {"form": "C", "Ti": {"height_A": 1.64, "neighbours_A": {"Rh": [2.56, 2.57, 2.59, 2.61, 2.65, 2.67, 2.7, 2.75, 2.79, 2.89, 2.94, 3.18]}, "next_atom_beyond_those_A": 3.56, "Voronoi_volume_A3": 14.6, "from_the_nearest_Rh_site_A": 0.17, "Bader_charge_e": 1.55}, "Rh_atom_farthest_off_a_site": {"height_A": 0.33, "neighbours_A": {"Rh": [2.36, 2.36, 2.4, 2.44, 2.52, 2.54, 2.56, 2.57]}, "next_atom_beyond_those_A": 3.34, "Voronoi_volume_A3": 12.9, "from_the_nearest_Rh_site_A": 1.96}, "Ti_to_that_A": 4.32, "host_atoms_well_off_their_sites": 1, "over_the_lowest_form_eV": {"r²SCAN": 0.39}}, {"form": "D", "Ti": {"height_A": 1.67, "neighbours_A": {"Rh": [2.6, 2.61, 2.64, 2.64, 2.65, 2.71, 2.72, 2.73, 2.76, 2.76, 2.8]}, "next_atom_beyond_those_A": 3.25, "Voronoi_volume_A3": 14.6, "from_the_nearest_Rh_site_A": 0.04, "Bader_charge_e": 1.54}, "Rh_atom_farthest_off_a_site": {"height_A": 0.35, "neighbours_A": {"Rh": [2.35, 2.36, 2.4, 2.44, 2.52, 2.52, 2.55, 2.56]}, "next_atom_beyond_those_A": 3.35, "Voronoi_volume_A3": 12.8, "from_the_nearest_Rh_site_A": 1.99}, "Ti_to_that_A": 4.46, "host_atoms_well_off_their_sites": 1, "over_the_lowest_form_eV": {"r²SCAN": 0.53}}, {"form": "E", "Ti": {"height_A": 1.85, "neighbours_A": {"Rh": [2.4, 2.5, 2.59, 2.62, 2.63, 2.66, 2.68, 2.71, 2.74, 2.81, 2.89, 3.01]}, "next_atom_beyond_those_A": 3.64, "Voronoi_volume_A3": 13.5, "from_the_nearest_Rh_site_A": 0.27, "Bader_charge_e": 1.52}, "Rh_atom_farthest_off_a_site": {"height_A": 0.48, "neighbours_A": {"Rh": [2.34, 2.36, 2.46, 2.47, 2.52, 2.58, 2.64], "Ti": [2.4]}, "next_atom_beyond_those_A": 3.07, "Voronoi_volume_A3": 12.7, "from_the_nearest_Rh_site_A": 1.92}, "Ti_to_that_A": 2.4, "host_atoms_well_off_their_sites": 1, "over_the_lowest_form_eV": {"r²SCAN": 0.73}}], "lowest_form_over_the_lowest_state_of_Ti_here_eV": {"r²SCAN": 1.8, "PBEsol": 1.92, "RPBE": 1.69}, "main_hops": [{"hop": 1, "between_forms": ["A", "A"], "atoms_that_move_A": [["Ti", 2.66]], "Ti_at_the_top": {"height_A": 0.75, "neighbours_A": {"Rh": [2.22, 2.26, 2.37, 2.39, 2.39, 2.76, 2.77]}, "next_atom_beyond_those_A": 3.2, "Voronoi_volume_A3": 13.2, "Bader_charge_e": 1.45}, "top_over_its_two_ends_eV": {"r²SCAN": [0.54, 0.54]}, "top_over_the_lowest_form_eV": {"r²SCAN": 0.54}}, {"hop": 2, "between_forms": ["E", "B"], "atoms_that_move_A": [["Ti", 2.54], ["Rh", 2.12], ["Rh", 2.1]], "Ti_at_the_top": {"height_A": 1.84, "neighbours_A": {"Rh": [2.3, 2.36, 2.38, 2.4, 2.43]}, "next_atom_beyond_those_A": 2.75, "Voronoi_volume_A3": 12.8, "Bader_charge_e": 1.45}, "top_over_its_two_ends_eV": {"r²SCAN": [0.49, 0.89]}, "top_over_the_lowest_form_eV": {"r²SCAN": 1.22}}, {"hop": 3, "between_forms": ["one that isn't listed", "B"], "atoms_that_move_A": [["Rh", 2.54]], "Rh_at_the_top": {"height_A": 0.83, "neighbours_A": {"Rh": [2.32, 2.33, 2.39, 2.44, 2.47, 2.67, 2.75]}, "next_atom_beyond_those_A": 3.03, "Voronoi_volume_A3": 13.6, "Bader_charge_e": 0.01}, "top_over_the_lowest_form_eV": {"r²SCAN": 1.31}}, {"hop": 4, "between_forms": ["D", "E"], "atoms_that_move_A": [["Rh", 2.23], ["Rh", 1.97], ["Rh", 1.93]], "Rh_at_the_top": {"height_A": 1.33, "neighbours_A": {"Rh": [2.44, 2.45, 2.46, 2.51, 2.67, 2.68, 2.7, 2.73, 2.86]}, "next_atom_beyond_those_A": 3.16, "Voronoi_volume_A3": 14.3, "Bader_charge_e": 0.02}, "top_over_its_two_ends_eV": {"r²SCAN": [0.85, 0.65]}, "top_over_the_lowest_form_eV": {"r²SCAN": 1.38}}, {"hop": 5, "between_forms": ["C", "D"], "atoms_that_move_A": [["Rh", 2.41], ["Rh", 2.31], ["Rh", 2.08]], "Rh_at_the_top": {"height_A": 1.62, "neighbours_A": {"Rh": [2.37, 2.42, 2.43, 2.47, 2.59, 2.63, 2.75, 2.77, 2.8, 3.02]}, "next_atom_beyond_those_A": 3.38, "Voronoi_volume_A3": 13.5, "Bader_charge_e": -0.01}, "top_over_its_two_ends_eV": {"r²SCAN": [1.03, 0.9]}, "top_over_the_lowest_form_eV": {"r²SCAN": 1.42}}], "lowest_route_along_[1-10]": {"hops_in_a_repeat": 1, "repeat_A": {"[1-10]": 2.69, "[11-4]": 0.0}, "highest_hop": 1, "migration_barrier_eV": {"r²SCAN": 0.54, "PBEsol": 0.55, "RPBE": 0.47}}, "lowest_route_along_[11-4]": {"hops_in_a_repeat": 12, "repeat_A": {"[1-10]": 2.69, "[11-4]": 8.06}, "highest_hop": 5, "migration_barrier_eV": {"r²SCAN": 1.42, "PBEsol": 1.52, "RPBE": 1.26}}}], "result": {"in the perfect crystal": {"carried_in_r²SCAN_by": "Ti in place of Rh, with one Rh vacancy", "activation_energy_eV": {"r²SCAN": 3.72, "PBEsol": 4.07, "RPBE": 3.46}}, "along [1-10]": {"carried_in_r²SCAN_by": "Ti in place of Rh, with one Rh vacancy", "activation_energy_eV": {"r²SCAN": 2.28, "PBEsol": 2.37, "RPBE": 2.05}}, "along [11-4]": {"carried_in_r²SCAN_by": "Ti in place of Rh, with one Rh vacancy", "activation_energy_eV": {"r²SCAN": 2.61, "PBEsol": 2.72, "RPBE": 2.37}}, "segregation_energy_eV_negative_if_bound": {"r²SCAN": -0.18, "PBEsol": -0.18, "RPBE": -0.16}, "easiest_top_over_the_lowest_state_in_the_perfect_crystal_eV": {"r²SCAN": 2.1, "PBEsol": 2.19, "RPBE": 1.89}, "easiest_direction_less_the_perfect_crystal_eV": {"r²SCAN": -1.45, "PBEsol": -1.7, "RPBE": -1.41}, "agreement": "The methods agree on the sign. In r²SCAN, PBEsol and RPBE the activation energy is lower along the boundary. They span 0.29 eV, or 17% of the largest.", "with_the_segregation_energy_counted": {"about": "That difference plus the segregation energy is the change in the activation energy of the flux of Ti, while it's dilute and in equilibrium with the perfect crystal. A strongly bound one soon fills its sites, and then gains less.", "easiest_direction_less_the_perfect_crystal_eV": {"r²SCAN": -1.63, "PBEsol": -1.88, "RPBE": -1.57}, "agreement": "The methods agree on the sign. In r²SCAN, PBEsol and RPBE that flux has a lower activation energy along the boundary. They span 0.31 eV, or 16% of the largest."}, "log10_rates": {"about": "The common logarithm of (kT/h) exp(−E/kT), per second, with that activation energy as E. The prefactor is assumed, and entropies and correlation are left out, so it may be off by a few powers of ten.", "at_100_C": {"easiest direction": {"r²SCAN": -17.9, "PBEsol": -19.1, "RPBE": -14.8, "spread": 4.3}, "perfect crystal": {"r²SCAN": -37.4, "PBEsol": -42.1, "RPBE": -33.8, "spread": 8.3}}, "at_400_C": {"easiest direction": {"r²SCAN": -3.9, "PBEsol": -4.6, "RPBE": -2.2, "spread": 2.4}, "perfect crystal": {"r²SCAN": -14.7, "PBEsol": -17.3, "RPBE": -12.8, "spread": 4.5}}}}, "structures": {"of": "Ti in place of Rh, with one Rh vacancy, at the boundary, relaxed in r²SCAN", "cell_A": [[5.3749, 8.0623, 0.0], [-5.3749, 8.0623, 0.0], [0.0, 0.0, 24.6096]], "boundary_at_z_A": 12.3, "symbols": "Rh Rh Rh Rh Rh Rh Rh Rh Rh Rh Rh Rh Rh Rh Rh Rh Rh Rh Rh Rh Rh Rh Rh Rh Rh Rh Rh Rh Rh Rh Rh Rh Rh Rh Rh Rh Rh Rh Rh Rh Rh Rh Rh Rh Rh Rh Rh Rh Rh Rh Rh Rh Rh Rh Rh Rh Rh Rh Rh Rh Rh Rh Rh Rh Rh Rh Rh Rh Rh Rh Rh Rh Rh Rh Rh Rh Rh Rh Rh Rh Rh Rh Rh Rh Rh Rh Rh Rh Rh Rh Rh Rh Rh Rh Rh Rh Rh Rh Rh Rh Rh Rh Rh Rh Rh Rh Rh Rh Rh Rh Rh Rh Rh Rh Rh Rh Rh Rh Rh Rh Rh Rh Rh Rh Rh Rh Rh Rh Rh Rh Rh Rh Rh Rh Rh Rh Rh Rh Rh Rh Rh Rh Rh Rh Rh Rh Rh Rh Rh Rh Ti", "lowest_form_A": [[-2.02, 10.11, 0.55], [-0.67, 12.27, 1.1], [-2.02, 14.61, 1.68], [-0.67, 10.58, 22.92], [-2.02, 8.24, 23.51], [-0.67, 14.14, 24.06], [0.67, 2.05, 0.55], [2.02, 4.21, 1.1], [0.67, 6.54, 1.68], [2.02, 2.51, 22.92], [0.67, 0.18, 23.51], [2.02, 6.08, 24.06], [0.67, 10.11, 0.55], [2.02, 12.27, 1.1], [0.67, 14.61, 1.68], [2.02, 10.58, 22.92], [0.67, 8.24, 23.51], [2.02, 14.14, 24.06], [3.36, 10.11, 0.55], [4.7, 12.27, 1.1], [3.36, 14.61, 1.68], [4.7, 10.58, 22.92], [3.36, 8.24, 23.51], [4.7, 14.14, 24.06], [-0.67, 8.73, 2.38], [-2.02, 10.98, 3.03], [-0.67, 13.22, 3.63], [-2.02, 15.44, 4.26], [-0.67, 9.62, 4.92], [-2.02, 11.88, 5.55], [-0.67, 14.1, 6.18], [-2.02, 8.26, 6.81], [-0.67, 10.53, 7.43], [-2.02, 12.76, 8.09], [-0.67, 14.99, 8.8], [-2.02, 9.17, 9.3], [-0.67, 11.43, 9.98], [-1.98, 13.62, 10.73], [-2.03, 10.02, 11.77], [-1.99, 12.03, 13.3], [-0.68, 9.62, 13.97], [-2.01, 15.47, 14.57], [-0.67, 13.24, 15.24], [-2.01, 10.99, 15.87], [-0.67, 8.76, 16.53], [-2.01, 14.58, 17.18], [-0.67, 12.32, 17.78], [-2.02, 10.09, 18.43], [-0.67, 15.93, 19.07], [-2.02, 13.68, 19.69], [-0.67, 11.43, 20.33], [-2.02, 9.21, 20.98], [-0.67, 15.02, 21.59], [-2.02, 12.77, 22.23], [2.02, 0.66, 2.37], [0.67, 2.91, 3.02], [2.02, 5.16, 3.62], [0.67, 7.38, 4.26], [2.01, 1.56, 4.92], [0.67, 3.82, 5.53], [2.02, 6.04, 6.17], [0.66, 0.19, 6.81], [2.01, 2.45, 7.42], [0.67, 4.69, 8.08], [2.03, 6.91, 8.72], [0.65, 1.09, 9.31], [2.02, 3.34, 9.96], [0.68, 5.52, 10.64], [2.04, 7.86, 11.18], [0.63, 1.9, 11.77], [2.01, 6.04, 12.86], [0.67, 3.87, 13.37], [2.01, 1.57, 13.98], [0.67, 7.42, 14.66], [2.04, 5.17, 15.28], [0.68, 2.92, 15.91], [2.01, 0.7, 16.53], [0.67, 6.51, 17.18], [2.02, 4.26, 17.8], [0.67, 2.03, 18.44], [2.02, 7.87, 19.08], [0.67, 5.61, 19.69], [2.01, 3.37, 20.35], [0.67, 1.14, 20.99], [2.01, 6.96, 21.59], [0.67, 4.7, 22.24], [2.01, 8.73, 2.37], [0.67, 10.98, 3.03], [2.01, 13.22, 3.62], [0.67, 15.44, 4.26], [2.02, 9.62, 4.92], [0.68, 11.88, 5.55], [2.01, 14.1, 6.17], [0.68, 8.26, 6.8], [2.02, 10.51, 7.42], [0.67, 12.76, 8.1], [2.0, 14.97, 8.72], [0.68, 9.17, 9.3], [2.01, 11.4, 9.96], [0.63, 13.62, 10.74], [1.99, 15.92, 11.18], [0.68, 10.03, 11.77], [2.01, 14.11, 12.86], [0.64, 12.03, 13.3], [2.01, 9.63, 13.98], [0.66, 15.47, 14.58], [1.99, 13.23, 15.28], [0.66, 10.99, 15.87], [2.02, 8.76, 16.53], [0.66, 14.58, 17.18], [2.01, 12.32, 17.8], [0.67, 10.09, 18.43], [2.01, 15.93, 19.08], [0.67, 13.68, 19.69], [2.01, 11.43, 20.35], [0.67, 9.21, 20.98], [2.01, 15.02, 21.59], [0.67, 12.77, 22.23], [4.7, 8.72, 2.37], [3.36, 10.98, 3.02], [4.7, 13.22, 3.62], [3.36, 15.44, 4.26], [4.7, 9.62, 4.92], [3.36, 11.88, 5.53], [4.7, 14.1, 6.16], [3.36, 8.25, 6.81], [4.7, 10.51, 7.42], [3.36, 12.75, 8.08], [4.7, 14.97, 8.72], [3.38, 9.15, 9.31], [4.7, 11.39, 9.96], [3.35, 13.58, 10.64], [4.7, 15.95, 11.21], [3.4, 9.96, 11.77], [4.7, 14.09, 12.85], [3.35, 11.93, 13.36], [4.7, 9.62, 14.0], [3.36, 15.49, 14.66], [4.7, 13.22, 15.3], [3.35, 10.99, 15.91], [4.7, 8.75, 16.52], [3.36, 14.57, 17.18], [4.7, 12.31, 17.81], [3.36, 10.09, 18.44], [4.7, 15.93, 19.08], [3.36, 13.67, 19.69], [4.7, 11.43, 20.36], [3.36, 9.2, 20.99], [4.7, 15.02, 21.59], [3.36, 12.77, 22.24], [-0.67, 15.65, 12.16]], "top_of_the_easiest_route_A": [[-2.02, 10.11, 0.55], [-0.67, 12.27, 1.1], [-2.02, 14.61, 1.68], [-0.67, 10.58, 22.92], [-2.02, 8.24, 23.51], [-0.67, 14.14, 24.06], [0.67, 2.05, 0.55], [2.02, 4.21, 1.1], [0.67, 6.54, 1.68], [2.02, 2.51, 22.92], [0.67, 0.18, 23.51], [2.02, 6.08, 24.06], [0.67, 10.11, 0.55], [2.02, 12.27, 1.1], [0.67, 14.61, 1.68], [2.02, 10.58, 22.92], [0.67, 8.24, 23.51], [2.02, 14.14, 24.06], [3.36, 10.11, 0.55], [4.7, 12.27, 1.1], [3.36, 14.61, 1.68], [4.7, 10.58, 22.92], [3.36, 8.24, 23.51], [4.7, 14.14, 24.06], [-0.67, 8.74, 2.37], [-2.01, 11.0, 3.02], [-0.66, 13.24, 3.63], [-2.01, 15.48, 4.25], [-0.66, 9.66, 4.91], [-2.0, 11.91, 5.54], [-0.66, 14.15, 6.15], [-2.0, 8.33, 6.81], [-0.65, 10.58, 7.44], [-1.99, 12.83, 8.08], [-0.64, 15.09, 8.72], [-1.99, 9.25, 9.36], [-0.65, 11.5, 9.99], [-1.98, 13.78, 10.53], [-2.01, 10.22, 11.87], [-0.72, 13.89, 12.79], [-3.12, 13.12, 12.65], [-0.69, 9.55, 13.96], [-2.06, 15.36, 14.55], [-0.72, 13.15, 15.29], [-2.04, 10.92, 15.85], [-0.68, 8.68, 16.51], [-2.04, 14.51, 17.17], [-0.7, 12.26, 17.8], [-2.03, 10.03, 18.42], [-0.69, 15.89, 19.08], [-2.03, 13.63, 19.69], [-0.68, 11.39, 20.35], [-2.03, 9.18, 20.97], [-0.68, 15.0, 21.59], [-2.02, 12.75, 22.23], [2.02, 0.68, 2.37], [0.68, 2.94, 3.02], [2.02, 5.19, 3.63], [0.68, 7.42, 4.25], [2.03, 1.6, 4.91], [0.68, 3.86, 5.55], [2.03, 6.09, 6.17], [0.69, 0.26, 6.79], [2.04, 2.53, 7.43], [0.69, 4.76, 8.1], [2.04, 7.03, 8.7], [0.68, 1.16, 9.33], [2.03, 3.44, 10.0], [0.72, 5.7, 10.61], [2.03, 7.64, 12.07], [0.66, 2.02, 11.77], [0.52, 3.7, 13.58], [1.99, 1.47, 13.97], [0.67, 7.33, 14.58], [2.0, 5.08, 15.27], [0.66, 2.82, 15.96], [1.99, 0.61, 16.52], [0.66, 6.46, 17.19], [2.0, 4.2, 17.8], [0.65, 1.96, 18.45], [2.0, 7.83, 19.08], [0.66, 5.57, 19.7], [2.0, 3.33, 20.35], [0.66, 1.11, 21.0], [2.01, 6.94, 21.59], [0.67, 4.69, 22.24], [2.02, 8.74, 2.37], [0.68, 11.0, 3.02], [2.02, 13.25, 3.62], [0.68, 15.48, 4.25], [2.03, 9.66, 4.91], [0.69, 11.92, 5.53], [2.03, 14.15, 6.17], [0.69, 8.32, 6.8], [2.02, 10.57, 7.41], [0.7, 12.83, 8.08], [2.04, 15.07, 8.71], [0.7, 9.22, 9.32], [2.04, 11.45, 9.95], [0.71, 13.72, 10.59], [2.05, 16.01, 11.25], [0.72, 10.02, 11.76], [2.03, 14.02, 12.82], [0.67, 11.86, 13.42], [2.0, 9.55, 14.01], [0.64, 15.38, 14.6], [1.98, 13.16, 15.3], [0.63, 10.92, 15.9], [2.0, 8.68, 16.54], [0.64, 14.51, 17.19], [1.99, 12.27, 17.81], [0.66, 10.04, 18.44], [1.99, 15.88, 19.08], [0.65, 13.63, 19.7], [2.0, 11.4, 20.36], [0.66, 9.18, 20.99], [2.01, 15.0, 21.59], [0.66, 12.75, 22.24], [4.71, 8.74, 2.37], [3.36, 11.0, 3.02], [4.71, 13.25, 3.62], [3.37, 15.48, 4.26], [4.72, 9.66, 4.92], [3.37, 11.92, 5.53], [4.72, 14.15, 6.17], [3.38, 8.32, 6.8], [4.72, 10.57, 7.43], [3.38, 12.82, 8.08], [4.72, 15.06, 8.72], [3.38, 9.22, 9.33], [4.72, 11.47, 9.99], [3.38, 13.68, 10.61], [4.74, 16.0, 11.28], [3.31, 9.98, 11.77], [4.74, 13.97, 12.83], [3.32, 11.88, 13.42], [4.68, 9.49, 13.97], [3.34, 15.41, 14.64], [4.67, 13.2, 15.34], [3.34, 10.91, 15.92], [4.67, 8.66, 16.51], [3.34, 14.52, 17.2], [4.69, 12.26, 17.83], [3.34, 10.04, 18.45], [4.7, 15.89, 19.07], [3.34, 13.64, 19.7], [4.69, 11.39, 20.36], [3.35, 9.18, 20.99], [4.69, 15.0, 21.59], [3.35, 12.75, 22.24], [-0.63, 16.0, 11.42]]}, "run_times": ["search for forms and paths on the learned potential PET-MAD, 25 runs (107 to 153 atoms): 2 to 2,741 s each on 8 vCPUs (AMD EPYC, AMD EPYC 9755, Intel Xeon).", "search for forms and paths on the learned potential PET-MAD, 3 runs (151 to 153 atoms): 53 to 3,465 s each on 16 vCPUs (AMD EPYC, AMD EPYC 9755, Intel Xeon).", "force constants on the learned potential PET-MAD, from which DFT's optimiser starts, 18 runs (151 to 153 atoms): 52 to 249 s each on 8 vCPUs (AMD EPYC, AMD EPYC 9755, Intel Xeon).", "r²SCAN relaxations of forms, paths and saddles in the DFT code, 25 runs (151 to 153 atoms): 12 to 179 s each on one H100.", "r²SCAN single point, with a search for lower electronic states, in the DFT code, 30 runs (107 to 153 atoms): 35 to 79 s each on one H100.", "PBEsol stresses of the perfect crystal, for its lattice, in the DFT code (1 atoms): 6 s on 16 vCPUs (AMD EPYC).", "PBEsol single point, with a search for lower electronic states, in the DFT code, 10 runs (151 to 153 atoms): 25 to 38 s each on one H100.", "RPBE stresses of the perfect crystal, for its lattice, in the DFT code (1 atoms): 5 s on 16 vCPUs (AMD EPYC).", "RPBE single point, with a search for lower electronic states, in the DFT code, 10 runs (151 to 153 atoms): 27 to 44 s each on one H100.", "r²SCAN single point, with a search for lower electronic states, in the DFT code, 2 runs (108 to 152 atoms): 39 to 58 s each on one H200.", "PBEsol single point, with a search for lower electronic states, in the DFT code (152 atoms): 22 s on one H200.", "RPBE single point, with a search for lower electronic states, in the DFT code (152 atoms): 24 s on one H200.", "r²SCAN relaxations of forms, paths and saddles in the DFT code, 8 runs (107 to 108 atoms): 239 to 1,848 s each on 8 vCPUs (AMD EPYC, Intel Xeon).", "PBEsol single point, with a search for lower electronic states, in the DFT code, 5 runs (107 to 108 atoms): 139 to 743 s each on 8 vCPUs (AMD EPYC, Intel Xeon).", "RPBE single point, with a search for lower electronic states, in the DFT code, 5 runs (107 to 108 atoms): 259 to 891 s each on 8 vCPUs (AMD EPYC, Intel Xeon)."]}